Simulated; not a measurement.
{"material": "Fm-3m MgO(100) on R-3m RbLaS₂(10-14)", "family": "junctions of semiconductors and insulators", "design": {"substrate": "RbLaS2", "film": "MgO", "fit": 1}, "method": "One abrupt interface between two stoichiometric slabs in vacuum, at 0 K, with the film strained to the substrate. Indices are on the axes of each space group's standard setting. Each crystal was relaxed beforehand in r²SCAN+rVV10 in VASP. The learned potential PET-MAD ranked its faces and endings, and with D3 chose the arrangement, and but for magnetic metals and some other magnets set the film's thinning and inner displacements and each slab's far face, which DFT holds as they are. r²SCAN+rVV10 in our DFT code (PAW, 480 eV, dipole correction) relaxed up to 6 Å on each side of the interface, and the same atoms of each slab alone, for up to three pairs of endings. The values are those of the pair with the highest work of separation less the cost of its two cuts, which is the potential's less what the bare slabs gain in DFT. Band edges are those of the unstrained bulk crystals in HSE06, plus any spin–orbit shift from r²SCAN in VASP, lined up by the atoms' potentials in each slab's middle, and followed to the interface along any field there.", "check_against_measurements": {"summary": "The valence offsets were compared with published measurements on 103 pairs, whatever face was measured, and the conduction offsets on 40, many of them derived from measured gaps. They were 0.91 and 0.93 eV off (root mean square). Half of the valence offsets were within 0.38 eV, but 19 missed by over 1 eV, and the worst by 3.9 eV. Sorted afterwards, those with a face that is said to be made neutral by a partly filled plane, or with a warning of a field, did no better than predicting no change, and those with a gap of over 6 eV were about 1.2 eV off. The work and the dipole are unchecked. About a fifth of the library was added after this comparison: most of its magnets, ordered alloys and semimetals, every crystal of over 24 atoms, and those with Pr, Nd or a noble gas.", "properties": {"valence offset": {"bar": "missed, with a mean error in a change of 0.92 eV, against a bar of 0.35 and 1.76 for predicting no change", "least_change_taken_as_resolved": "0.95 eV"}, "conduction offset": {"bar": "missed, with a mean error in a change of 0.70 eV, against a bar of 0.35 and 1.42 for predicting no change", "least_change_taken_as_resolved": "0.95 eV"}}}, "known_limit": "Our DFT code often warns that a k-mesh, which is shifted off Γ, lacks the crystal's symmetry. For 107 bulk crystals with that warning, the HSE06 gaps were within 0.1 eV of VASP's. Its effect on the slabs is untested.", "warnings": ["Nothing tests how far the two crystals would react in time, or whether this interface could be grown. Other faces, endings or oxygen contents can give very different values."], "substrate": {"formula": "RbLaS2", "space_group": "R-3m", "lattice_lengths_A": [4.295, 4.295, 22.82], "face": "(10-14)", "cells_in_the_ending": 1, "outer_planes_before_relaxing": "RbLaS, S at 0.4 Å", "on_the_relaxed_bare_face": "each element's outermost atom lies at a depth of 0.0 Å for Rb, 0.0 Å for S and 0.3 Å for La", "hse06_gap_eV": 3.43, "r2scan_rvv10_gap_without_spin_orbit_coupling_eV": 2.92, "spin_orbit_coupling_included": true, "bare_ionisation_energy_eV": 5.3, "bare_electron_affinity_eV": 1.87}, "film": {"formula": "MgO", "space_group": "Fm-3m", "lattice_lengths_A": [4.185, 4.185, 4.185], "face": "(100)", "cells_in_the_ending": 1, "outer_planes_before_relaxing": "MgO, MgO at 2.1 Å", "on_the_relaxed_bare_face": "each element's outermost atom lies at a depth of 0.0 Å for O and 0.0 Å for Mg", "note": "The lattice lengths are the unstrained crystal's, and the bare levels the strained film's.", "hse06_gap_eV": 6.69, "r2scan_rvv10_gap_without_spin_orbit_coupling_eV": 5.78, "spin_orbit_coupling_included": false, "bare_ionisation_energy_eV": 6.28, "bare_electron_affinity_eV": -0.41}, "fit": "9 cells of MgO(100) on 2 of RbLaS₂(10-14), with [01-1] along [1-210], in 78.0 Å² and 210 atoms; the film is strained by +2.3% and −3.2% in the plane and +0.4% along its normal", "values": {"valence_offset_eV": -1.11, "conduction_offset_eV": 2.15, "work_of_separation_J_per_m2": 0.54, "shortest_distance_across_A": 2.55, "interface_dipole_eV": -0.13, "alignment": "straddling (type I), with the lower conduction edge in RbLaS₂ and the higher valence edge in RbLaS₂"}, "standard_errors": {}, "definitions": {"valence_offset_eV": "The film's valence edge less the substrate's.", "conduction_offset_eV": "The film's conduction edge less the substrate's.", "work_of_separation_J_per_m2": "The energy to part the interface into two relaxed slabs, with the film still strained.", "shortest_distance_across_A": "The shortest distance between an atom of the substrate and one of the film.", "interface_dipole_eV": "How far joining raises the film's levels against the substrate's, from where a common vacuum level puts them."}, "search": ["the learned potential PET-MAD, with D3's dispersion, relaxed 32 placings, and has a work of separation of 0.61 J/m² for this one", "RbLaS₂ ends, before relaxing and in one cell of its face, in RbLaS, S at 0.4 Å", "MgO ends, before relaxing and in one cell of its face, in MgO, MgO at 2.1 Å"], "other_endings": [], "bonding": "shortest distance across 2.55 Å (O–La, the film's atom first); contacts within 1.17 times their covalent radii and 0.7 Å of both atoms' shortest: O–La 3.8 per nm² at 2.55–3.15 Å, Mg–S 2.6 per nm² at 2.73–2.74 Å, Mg–Rb 3.8 per nm² at 3.12–3.39 Å, O–Rb 2.6 per nm² at 3.26 Å, Mg–La 2.6 per nm² at 3.38–3.41 Å", "structure": {"cell_A": [[8.591, 0.0, 0.0], [0.0, 9.081, 0.0], [0.0, 0.0, 50.4]], "symbols": "S Rb La S S Rb La S S Rb La S S Rb La S S Rb La S S Rb La S S Rb La S S Rb La S S Rb La S S Rb La S S Rb La S S Rb La S Mg O Mg O Mg O Mg O Mg O Mg O Mg O Mg O Mg O Mg O Mg O Mg O Mg O Mg O Mg O Mg O Mg O Mg O Mg O Mg O Mg O Mg O Mg O Mg O Mg O Mg O Mg O Mg O Mg O Mg O Mg O Mg O Mg O Mg O Mg O Mg O Mg O Mg O Mg O Mg O Mg O Mg O Mg O Mg O Mg O Mg O Mg O Mg O Mg O Mg O Mg O Mg O Mg O Mg O Mg O Mg O Mg O Mg O Mg O Mg O Mg O Mg O Mg O Mg O Mg O Mg O Mg O Mg O Mg O Mg O Mg O Mg O Mg O Mg O Mg O Mg O Mg O Mg O Mg O Mg O Mg O", "substrate_atoms": 48, "positions_from_the_learned_potential_A": [[0.0, 1.54, 7.52], [2.15, 7.98, 7.54], [2.15, 3.35, 7.82], [4.3, 5.35, 7.87], [2.15, 3.54, 10.61], [4.3, 0.94, 10.77], [4.29, 5.53, 10.74], [2.14, 7.47, 10.94], [0.0, 5.57, 13.66], [2.15, 2.99, 13.86], [2.15, 7.53, 13.86], [4.3, 0.4, 14.07], [2.15, 7.6, 16.77], [4.3, 5.02, 16.98], [4.3, 0.48, 16.98], [2.15, 2.43, 17.18], [0.0, 0.56, 19.91], [2.15, 7.04, 20.02], [2.15, 2.49, 20.09], [4.3, 4.44, 20.2], [2.18, 2.65, 23.07], [0.01, 0.04, 23.12], [0.01, 4.62, 23.1], [2.16, 6.5, 23.26], [4.3, 1.54, 7.52], [6.45, 7.98, 7.54], [6.44, 3.35, 7.82], [0.0, 5.35, 7.87], [6.44, 3.54, 10.61], [0.0, 0.94, 10.77], [8.59, 5.53, 10.74], [6.44, 7.47, 10.94], [4.3, 5.57, 13.66], [6.44, 2.99, 13.86], [6.44, 7.53, 13.86], [8.59, 0.4, 14.07], [6.44, 7.6, 16.77], [8.59, 5.02, 16.98], [8.59, 0.48, 16.98], [6.44, 2.43, 17.18], [4.3, 0.55, 19.89], [6.45, 7.04, 20.02], [6.44, 2.49, 20.09], [0.0, 4.45, 20.3], [6.42, 2.65, 23.07], [4.3, 0.03, 23.09], [4.3, 4.64, 23.05], [6.43, 6.49, 23.27], [2.84, 6.1, 42.87], [4.28, 4.59, 42.88], [4.28, 4.59, 40.77], [2.84, 6.1, 40.76], [5.71, 3.07, 38.68], [4.28, 4.59, 38.66], [4.28, 4.59, 36.57], [5.71, 6.1, 36.57], [2.85, 6.1, 34.47], [4.28, 4.59, 34.47], [4.28, 4.59, 32.37], [2.85, 3.07, 32.37], [2.85, 6.09, 30.26], [4.28, 4.59, 30.27], [4.27, 4.59, 28.1], [2.85, 6.08, 28.14], [2.79, 6.17, 25.85], [4.28, 4.57, 25.69], [5.71, 6.1, 42.87], [7.14, 4.59, 42.88], [7.14, 4.59, 40.77], [5.71, 6.1, 40.76], [8.57, 3.07, 38.68], [7.14, 4.59, 38.66], [7.14, 4.59, 36.57], [8.57, 6.1, 36.57], [5.71, 6.1, 34.47], [7.14, 4.59, 34.47], [7.14, 4.59, 32.37], [5.71, 3.07, 32.37], [5.7, 6.09, 30.26], [7.13, 4.59, 30.28], [7.12, 4.59, 28.14], [5.7, 6.08, 28.15], [5.77, 6.17, 25.86], [7.19, 4.58, 26.02], [8.57, 6.1, 42.87], [1.41, 4.59, 42.88], [1.41, 4.59, 40.77], [8.57, 6.1, 40.76], [2.84, 3.07, 38.68], [1.41, 4.59, 38.66], [1.41, 4.59, 36.57], [2.85, 6.1, 36.57], [8.57, 6.1, 34.47], [1.41, 4.59, 34.47], [1.41, 4.59, 32.37], [8.57, 3.07, 32.37], [8.57, 6.09, 30.27], [1.42, 4.59, 30.28], [1.43, 4.59, 28.14], [8.57, 6.09, 28.21], [8.57, 6.16, 26.16], [1.36, 4.58, 26.01], [2.84, 3.07, 42.87], [4.28, 1.56, 42.88], [4.28, 1.56, 40.77], [2.84, 3.07, 40.76], [5.71, 0.05, 38.68], [4.28, 1.56, 38.66], [4.28, 1.56, 36.57], [5.71, 3.07, 36.57], [2.85, 3.07, 34.47], [4.28, 1.56, 34.47], [4.28, 1.56, 32.37], [2.85, 0.05, 32.37], [2.85, 3.09, 30.26], [4.28, 1.57, 30.28], [4.28, 1.59, 28.14], [2.85, 3.09, 28.14], [2.79, 3.01, 25.87], [4.28, 1.52, 26.03], [5.71, 3.07, 42.87], [7.14, 1.56, 42.88], [7.14, 1.56, 40.77], [5.71, 3.07, 40.76], [8.57, 0.05, 38.68], [7.14, 1.56, 38.66], [7.14, 1.56, 36.57], [8.57, 3.07, 36.57], [5.71, 3.07, 34.47], [7.14, 1.56, 34.47], [7.14, 1.56, 32.37], [5.71, 0.05, 32.37], [5.7, 3.09, 30.26], [7.13, 1.57, 30.3], [7.12, 1.57, 28.21], [5.69, 3.09, 28.14], [5.76, 3.01, 25.89], [7.16, 1.52, 26.15], [8.57, 3.07, 42.87], [1.41, 1.56, 42.88], [1.41, 1.56, 40.77], [8.57, 3.07, 40.76], [2.84, 0.05, 38.68], [1.41, 1.56, 38.66], [1.41, 1.56, 36.57], [2.85, 3.07, 36.57], [8.57, 3.07, 34.47], [1.41, 1.56, 34.47], [1.41, 1.56, 32.37], [8.57, 0.05, 32.37], [8.57, 3.09, 30.27], [1.42, 1.57, 30.3], [1.43, 1.57, 28.21], [8.57, 3.08, 28.21], [8.57, 3.02, 26.17], [1.39, 1.52, 26.14], [2.84, 0.05, 42.87], [4.28, 7.61, 42.88], [4.28, 7.61, 40.77], [2.84, 0.05, 40.76], [5.71, 6.1, 38.68], [4.28, 7.61, 38.66], [4.28, 7.62, 36.57], [5.71, 0.05, 36.57], [2.85, 0.05, 34.47], [4.28, 7.62, 34.47], [4.28, 7.62, 32.37], [2.85, 6.1, 32.37], [2.86, 0.05, 30.27], [4.28, 7.6, 30.28], [4.28, 7.58, 28.14], [2.85, 0.05, 28.22], [2.82, 0.04, 26.16], [4.28, 7.65, 26.04], [5.71, 0.05, 42.87], [7.14, 7.61, 42.88], [7.14, 7.61, 40.77], [5.71, 0.05, 40.76], [8.57, 6.1, 38.68], [7.14, 7.61, 38.66], [7.14, 7.62, 36.57], [8.57, 0.05, 36.57], [5.71, 0.05, 34.47], [7.14, 7.62, 34.47], [7.14, 7.62, 32.37], [5.71, 6.1, 32.37], [5.7, 0.05, 30.27], [7.13, 7.61, 30.3], [7.12, 7.6, 28.22], [5.7, 0.05, 28.22], [5.73, 0.04, 26.16], [7.17, 7.66, 26.18], [8.57, 0.05, 42.87], [1.41, 7.61, 42.88], [1.41, 7.61, 40.77], [8.57, 0.05, 40.76], [2.84, 6.1, 38.68], [1.41, 7.61, 38.66], [1.41, 7.62, 36.57], [2.85, 0.05, 36.57], [8.57, 0.05, 34.47], [1.41, 7.62, 34.47], [1.41, 7.62, 32.37], [8.57, 6.1, 32.37], [8.57, 0.05, 30.29], [1.42, 7.61, 30.29], [1.43, 7.6, 28.21], [8.57, 0.05, 28.27], [8.57, 0.05, 26.26], [1.38, 7.66, 26.17]], "relaxed_positions_A": [[0.0, 1.54, 7.52], [2.15, 7.98, 7.54], [2.15, 3.35, 7.82], [4.3, 5.35, 7.87], [2.15, 3.54, 10.61], [4.3, 0.94, 10.77], [4.29, 5.53, 10.74], [2.14, 7.47, 10.94], [0.0, 5.57, 13.66], [2.15, 2.99, 13.86], [2.15, 7.53, 13.86], [4.3, 0.4, 14.07], [2.15, 7.6, 16.77], [4.3, 5.02, 16.98], [4.3, 0.48, 16.98], [2.15, 2.43, 17.18], [0.0, 0.55, 19.9], [2.15, 7.03, 20.04], [2.15, 2.5, 20.1], [4.3, 4.44, 20.21], [2.17, 2.64, 23.04], [0.01, 0.03, 23.16], [0.0, 4.61, 23.19], [2.16, 6.5, 23.25], [4.3, 1.54, 7.52], [6.45, 7.98, 7.54], [6.44, 3.35, 7.82], [0.0, 5.35, 7.87], [6.44, 3.54, 10.61], [0.0, 0.94, 10.77], [8.59, 5.53, 10.74], [6.44, 7.47, 10.94], [4.3, 5.57, 13.66], [6.44, 2.99, 13.86], [6.44, 7.53, 13.86], [8.59, 0.4, 14.07], [6.44, 7.6, 16.77], [8.59, 5.02, 16.98], [8.59, 0.48, 16.98], [6.44, 2.43, 17.18], [4.3, 0.55, 19.88], [6.45, 7.03, 20.04], [6.44, 2.5, 20.11], [0.0, 4.45, 20.32], [6.43, 2.64, 23.04], [4.3, 0.03, 23.13], [4.3, 4.63, 23.11], [6.44, 6.49, 23.25], [2.84, 6.1, 42.9], [4.27, 4.58, 42.91], [4.27, 4.58, 40.81], [2.84, 6.1, 40.79], [5.71, 3.07, 38.71], [4.27, 4.58, 38.69], [4.28, 4.58, 36.61], [5.71, 6.1, 36.61], [2.84, 6.1, 34.5], [4.28, 4.58, 34.5], [4.28, 4.58, 32.4], [2.84, 3.07, 32.4], [2.85, 6.09, 30.29], [4.28, 4.58, 30.29], [4.27, 4.59, 28.15], [2.85, 6.07, 28.14], [2.78, 6.17, 25.88], [4.28, 4.56, 25.66], [5.7, 6.1, 42.9], [7.14, 4.58, 42.91], [7.14, 4.58, 40.81], [5.7, 6.1, 40.79], [8.57, 3.07, 38.71], [7.14, 4.58, 38.69], [7.14, 4.58, 36.61], [8.57, 6.1, 36.61], [5.71, 6.1, 34.5], [7.14, 4.58, 34.5], [7.14, 4.58, 32.4], [5.71, 3.07, 32.4], [5.7, 6.09, 30.29], [7.13, 4.58, 30.3], [7.12, 4.58, 28.16], [5.7, 6.07, 28.14], [5.77, 6.17, 25.89], [7.19, 4.57, 26.0], [8.57, 6.1, 42.9], [1.41, 4.58, 42.91], [1.41, 4.58, 40.81], [8.57, 6.1, 40.79], [2.84, 3.07, 38.71], [1.41, 4.58, 38.69], [1.41, 4.58, 36.61], [2.84, 6.1, 36.61], [8.57, 6.1, 34.5], [1.41, 4.58, 34.5], [1.41, 4.58, 32.4], [8.57, 3.07, 32.4], [8.57, 6.09, 30.3], [1.42, 4.58, 30.29], [1.43, 4.58, 28.16], [8.57, 6.08, 28.22], [8.57, 6.16, 26.18], [1.35, 4.57, 25.99], [2.84, 3.07, 42.9], [4.27, 1.56, 42.91], [4.27, 1.56, 40.81], [2.84, 3.07, 40.79], [5.71, 0.04, 38.71], [4.27, 1.56, 38.69], [4.28, 1.56, 36.61], [5.71, 3.07, 36.61], [2.84, 3.07, 34.5], [4.28, 1.56, 34.5], [4.28, 1.56, 32.4], [2.84, 0.04, 32.4], [2.85, 3.08, 30.3], [4.28, 1.57, 30.29], [4.27, 1.58, 28.17], [2.85, 3.09, 28.14], [2.79, 3.0, 25.92], [4.28, 1.52, 26.03], [5.7, 3.07, 42.9], [7.14, 1.56, 42.91], [7.14, 1.56, 40.81], [5.7, 3.07, 40.79], [8.57, 0.04, 38.71], [7.14, 1.56, 38.69], [7.14, 1.56, 36.61], [8.57, 3.07, 36.61], [5.71, 3.07, 34.5], [7.14, 1.56, 34.5], [7.14, 1.56, 32.4], [5.71, 0.04, 32.4], [5.7, 3.08, 30.3], [7.13, 1.57, 30.31], [7.12, 1.56, 28.23], [5.7, 3.09, 28.14], [5.76, 3.01, 25.93], [7.16, 1.52, 26.15], [8.57, 3.07, 42.9], [1.41, 1.56, 42.91], [1.41, 1.56, 40.81], [8.57, 3.07, 40.79], [2.84, 0.04, 38.71], [1.41, 1.56, 38.69], [1.41, 1.56, 36.61], [2.84, 3.07, 36.61], [8.57, 3.07, 34.5], [1.41, 1.56, 34.5], [1.41, 1.56, 32.4], [8.57, 0.04, 32.4], [8.57, 3.08, 30.3], [1.42, 1.57, 30.31], [1.43, 1.57, 28.23], [8.57, 3.08, 28.22], [8.57, 3.01, 26.19], [1.39, 1.52, 26.14], [2.84, 0.04, 42.9], [4.27, 7.61, 42.91], [4.27, 7.61, 40.81], [2.84, 0.04, 40.79], [5.71, 6.1, 38.71], [4.27, 7.61, 38.69], [4.28, 7.61, 36.61], [5.71, 0.04, 36.61], [2.84, 0.04, 34.5], [4.28, 7.61, 34.5], [4.28, 7.61, 32.4], [2.84, 6.1, 32.4], [2.85, 0.04, 30.3], [4.28, 7.6, 30.29], [4.27, 7.58, 28.16], [2.86, 0.05, 28.23], [2.82, 0.04, 26.18], [4.28, 7.65, 26.04], [5.7, 0.04, 42.9], [7.14, 7.61, 42.91], [7.14, 7.61, 40.81], [5.7, 0.04, 40.79], [8.57, 6.1, 38.71], [7.14, 7.61, 38.69], [7.14, 7.61, 36.61], [8.57, 0.04, 36.61], [5.71, 0.04, 34.5], [7.14, 7.61, 34.5], [7.14, 7.61, 32.4], [5.71, 6.1, 32.4], [5.7, 0.04, 30.3], [7.13, 7.6, 30.31], [7.12, 7.6, 28.23], [5.69, 0.05, 28.23], [5.73, 0.04, 26.18], [7.17, 7.66, 26.18], [8.57, 0.04, 42.9], [1.41, 7.61, 42.91], [1.41, 7.61, 40.81], [8.57, 0.04, 40.79], [2.84, 6.1, 38.71], [1.41, 7.61, 38.69], [1.41, 7.61, 36.61], [2.84, 0.04, 36.61], [8.57, 0.04, 34.5], [1.41, 7.61, 34.5], [1.41, 7.61, 32.4], [8.57, 6.1, 32.4], [8.57, 0.04, 30.32], [1.42, 7.6, 30.31], [1.43, 7.6, 28.23], [8.57, 0.05, 28.28], [8.57, 0.04, 26.28], [1.38, 7.66, 26.17]], "largest_force_eV_per_A": 0.028}, "run_times": ["structure search with the learned potential PET-MAD and D3 (210 atoms): 325 s on 16 vCPUs (AMD EPYC).", "r²SCAN+rVV10 potentials and edges of a bulk crystal in our DFT code, 2 runs (2 to 4 atoms): 6 s each on 16 vCPUs (AMD EPYC, Intel Xeon).", "HSE06 band edges of a bulk crystal in our DFT code, 2 runs (2 to 4 atoms): 4 to 11 s each on 16 vCPUs (AMD EPYC).", "r²SCAN+rVV10 relaxation of a slab in our DFT code, 3 runs (48 to 210 atoms): 29 to 561 s each on 16 vCPUs (AMD EPYC).", "r²SCAN+rVV10 single point of a slab in our DFT code, 3 runs (48 to 210 atoms): 35 to 642 s each on 16 vCPUs (AMD EPYC, Intel Xeon)."]}